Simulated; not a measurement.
{"series": "Single impacts of Ar at 35 eV on bare MgO(100), along the normal", "what_changes": "the aim", "about": "These values are gathered from the members' own records, and the series may have further members that aren't given here. A pair of members is compared in the methods that have both. The methods disagree on it if two put it in opposite orders, each by more than any stated margin, and it's otherwise too close to tell if one is within that margin. Signs are counted likewise. A percentage is null where the mean size is within the margin. Agreement between methods doesn't show that they're right.", "quantities": [{"quantity": "the share of its energy that the projectile takes away, in %", "methods_and_checks": ["Each value is from one trajectory of a neutral atom into a slab at rest, by Born–Oppenheimer dynamics in VASP in the functional that is named. It hasn't been checked against measurements. The periodic cells are small, which can change what leaves and the damage. Such cells were tested against much larger ones with Ar, on a learned potential. Where either cell lost an atom off its top, both lost as many in about 70%. The counts of broken bonds differed by 28% of their mean. Bonds are judged by distance."], "members": [{"member": "a point 0.1 Å from the highest Mg atom", "note": "In r²SCAN: The Ar is reflected, and keeps 3.23 eV (9.2% of its energy). Nothing else leaves within 238 fs. No bond is left broken or new. Its own record lists a doubt.", "r²SCAN": 9.2}, {"member": "a point 0.1 Å from the highest atom, which is O", "note": "In r²SCAN: The Ar is reflected, and keeps 5.36 eV (15.3% of its energy). Nothing else leaves within 219 fs. No bond is left broken or new. Its own record lists a doubt.", "r²SCAN": 15.3}, {"member": "a point 0.1 Å from the middle of the widest gap between the top atoms", "note": "In r²SCAN: The Ar is reflected, and keeps 7.28 eV (20.8% of its energy). Nothing else leaves within 361 fs. No bond is left broken or new. Its own record lists a doubt.", "r²SCAN": 20.8}, {"member": "point 1 of an evenly scattered sequence", "note": "In r²SCAN: The Ar is reflected, and keeps 7.25 eV (20.7% of its energy). Nothing else leaves within 260 fs. No bond is left broken or new. Its own record lists a doubt.", "r²SCAN": 20.7}]}, {"quantity": "the projectile's greatest depth beneath the host's highest atom, in Å", "methods_and_checks": ["Each value is from one trajectory of a neutral atom into a slab at rest, by Born–Oppenheimer dynamics in VASP in the functional that is named. It hasn't been checked against measurements."], "members": [{"member": "a point 0.1 Å from the highest Mg atom", "note": "Its own record lists a doubt.", "r²SCAN": -0.81}, {"member": "a point 0.1 Å from the highest atom, which is O", "note": "Its own record lists a doubt.", "r²SCAN": -0.38}, {"member": "a point 0.1 Å from the middle of the widest gap between the top atoms", "note": "Its own record lists a doubt.", "r²SCAN": 0.73}, {"member": "point 1 of an evenly scattered sequence", "note": "Its own record lists a doubt.", "r²SCAN": 0.49}]}, {"quantity": "the greatest kinetic energy of any of the slab's atoms, in eV", "methods_and_checks": ["Each value is from one trajectory of a neutral atom into a slab at rest, by Born–Oppenheimer dynamics in VASP in the functional that is named. It hasn't been checked against measurements."], "members": [{"member": "a point 0.1 Å from the highest Mg atom", "note": "Its own record lists a doubt.", "r²SCAN": 19.7}, {"member": "a point 0.1 Å from the highest atom, which is O", "note": "Its own record lists a doubt.", "r²SCAN": 13.46}, {"member": "a point 0.1 Å from the middle of the widest gap between the top atoms", "note": "Its own record lists a doubt.", "r²SCAN": 4.6}, {"member": "point 1 of an evenly scattered sequence", "note": "Its own record lists a doubt.", "r²SCAN": 9.16}]}, {"quantity": "the potential energy at the step with the greatest force on the projectile, in eV", "methods_and_checks": ["Single points in VASP on structures from one r²SCAN trajectory for each member, counted from the slab at rest and the projectile far away. All the methods share those structures, and what an impact leaves is partly chance, so their agreement doesn't make a jump between members a trend. No such energy has been checked against a measurement."], "members": [{"member": "a point 0.1 Å from the highest Mg atom", "note": "Its own record lists a doubt.", "r²SCAN": 15.62, "r²SCAN+rVV10": 15.45, "PBEsol": 14.98, "RPBE": 16.22}, {"member": "a point 0.1 Å from the highest atom, which is O", "note": "Its own record lists a doubt.", "r²SCAN": 12.3, "r²SCAN+rVV10": 12.14, "PBEsol": 11.63, "RPBE": 12.72}, {"member": "a point 0.1 Å from the middle of the widest gap between the top atoms", "note": "Its own record lists a doubt.", "r²SCAN": 14.91, "r²SCAN+rVV10": 14.73, "PBEsol": 14.11, "RPBE": 15.64}, {"member": "point 1 of an evenly scattered sequence", "note": "Its own record lists a doubt.", "r²SCAN": 14.52, "r²SCAN+rVV10": 14.34, "PBEsol": 13.76, "RPBE": 15.16}], "agreement": {"margin": 0.2, "all methods": {"on_each_member's_sign": {"agree": 4, "disagree": 0}, "on_each_pair's_order": {"agree": 6, "disagree": 0}}, "r²SCAN+rVV10 against r²SCAN": {"on_each_member's_sign": {"agree": 4, "disagree": 0}, "on_each_pair's_order": {"agree": 6, "disagree": 0}, "mean_difference": -0.172, "mean_absolute_difference_as_percent_of_the_mean_size": 1.2, "mean_absolute_difference_in_changes_between_members_as_percent_of_their_mean_size": 0.7}, "PBEsol against r²SCAN": {"on_each_member's_sign": {"agree": 4, "disagree": 0}, "on_each_pair's_order": {"agree": 6, "disagree": 0}, "mean_difference": -0.717, "mean_absolute_difference_as_percent_of_the_mean_size": 5.0, "mean_absolute_difference_in_changes_between_members_as_percent_of_their_mean_size": 5.5}, "RPBE against r²SCAN": {"on_each_member's_sign": {"agree": 4, "disagree": 0}, "on_each_pair's_order": {"agree": 6, "disagree": 0}, "mean_difference": 0.598, "mean_absolute_difference_as_percent_of_the_mean_size": 4.2, "mean_absolute_difference_in_changes_between_members_as_percent_of_their_mean_size": 9.4}}}]}